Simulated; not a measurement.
{"reaction": "Cu(hfac)(cod) + CH3OH → Cu(CH3O)(cod) + Hhfac", "what": "Protolysis in the gas: the CH3O of CH3OH takes the place of hfac on Cu, and that leaves with its H.", "abbreviations": {"cod": "1,5-cyclooctadiene, C8H12", "Hhfac": "hexafluoroacetylacetone (enol), C5H2O2F6", "hfac": "hexafluoroacetylacetonate, C5HO2F6"}, "about": "One reaction of two uncharged molecules in the gas. The first is a precursor for atomic layer or chemical vapour deposition, a fragment of one or the product of its earlier exchanges, and the other a co-reactant, etchant, by-product or radical that it may meet. Such reactions run where doses overlap, and are only analogues of those on a surface. The reaction was listed by rule, so the same pair may react faster in another way, and its molecules may never have been made. Each is taken as a monomer, though some, such as BH3 and many of Al's, dimerise. Formulas show which atoms are joined, and no multiple bonds.", "method": {"program": "PySCF 2.15.1, in Gaussian basis sets with density fitting. Elements beyond Kr have scalar-relativistic core potentials, and lighter ones no relativity.", "search": "The learned potential OrbMol-v2 searched each molecule's shapes, conformers and spins. It sought the path from random guesses with the bonds half made, and by drawing the free molecules together, and followed each saddle down on both sides. Isomers of one complex are taken to interconvert freely.", "structures": "The lowest few forms of each molecule and the lowest path's saddles were relaxed in ωB97X-D3(BJ), in def2-TZVP with def2-SVP on C and H. So were that path's intermediates, and the reactants' complex and the deepest one where the potential binds them by over 34 kJ/mol, in one whole spin. That functional also gave the harmonic vibrations (by finite differences), the dipoles, the Mayer bond orders and the Hirshfeld charges, whose free atoms are spherical, spin-restricted Hartree–Fock ones.", "energies": "Single points on those structures in def2-TZVPD, with no counterpoise correction. ωB97M-V is the main method, and each molecule has the spin that is lowest in it. Open shells are unrestricted, and so is a singlet saddle, pair's complex or molecule with a partly filled d shell, where ωB97X-D3(BJ) finds that lower. Those states were tested for stability only in that functional, from which the others start. The d⁰ molecules of Cr, Ru and Os were tested too, unless a doubt says otherwise, but are taken as open shells only where all four functionals prefer that by 8 kJ/mol or more, since exact exchange favours it. Other singlet molecules are restricted and untested. r²SCAN has no exact exchange, and usually puts barriers too low. Spin–orbit coupling is left out, but for the levels of free O, OH and halogen atoms, which are from separate first-order PBE0 runs in our DFT code.", "thermal_terms": "Ideal gases at 1 bar, of rigid rotors with unscaled harmonic vibrations, each in one conformer. The entropy of modes under about 100 cm⁻¹ is damped by Grimme's formula. All the methods share these terms.", "rates": "Transition-state theory from the free reactants over each saddle, with Eckart's tunnelling. That is in series with their meeting, as hard spheres 5 Å across, and with the products' parting, by detailed balance with such a meeting (or for a single product, with its falling apart at kT/h). They're forward rates, in the limit of high pressure, with any complex in a steady state. An error of 10 kJ/mol changes one eightfold at 300 °C. The shared entropies' error can be tenfold too, and isn't in the spread."}, "known_errors": ["Against measurements on small molecules, ωB97M-V missed three of our five marks. Its reaction enthalpies are off by 7 kJ/mol on average (8%) in 27 cases with no transition metal, which passed, and by 20 (24%) in 14 with one, which missed. Its 16 rates of abstraction are off threefold on average, which passed. Its 12 other rates are off twentyfold, and their changes between like cases by 106%, which missed. The worst are its only two of transition metals: Ti(NMe2)4 with NH3 is ten million times too slow, for no known reason, and Fe(CO)4 with H2, which changes spin, 20,000 times too fast. Its 20 activation energies are off by 7 kJ/mol (42%), which missed. In that order CCSD(T), which lacks that Ti case, is off by 6%, 16%, elevenfold, eightfold and 21%. Four more cases have no calculated rate. Nearly all the rates are of silanes and germanes, and none is of Mo, W, Ru, Rh or Ir, nor of an exchange between centres, a silylation, an addition to an oxo or a transfer of O.", "In 47 random cases with a rate, most of them small, a separate search from other random starts gave one over ten times higher in 1 (2%), by 300,000 times, and over ten times lower in 2.", "DFT refines only the potential's lowest saddle for a stage, unless that fails. "], "molecules": {"Cu(hfac)(cod)": {"spin": "singlet", "reacting_bonds": ["Cu–O 1.99 Å, order 0.40; summed over that group's 2 donor atoms, 0.80"], "charges_e": ["Cu +0.42"], "dipole_D": 5.46, "symmetry_number": 1}, "CH3OH": {"spin": "singlet", "reacting_bonds": ["H–O 0.96 Å, order 0.98"], "dipole_D": 1.78, "symmetry_number": 1}, "Cu(CH3O)(cod)": {"spin": "singlet", "reacting_bonds": ["Cu–O 1.81 Å, order 0.86"], "charges_e": ["Cu +0.38"], "dipole_D": 5.97, "symmetry_number": 1}, "Hhfac": {"spin": "singlet", "reacting_bonds": ["H–O 0.99 Å, order 0.88"], "dipole_D": 0.63, "symmetry_number": 1}}, "reaction_enthalpy_at_298_K_kJ_mol": {"ωB97M-V": 149.4, "PW6B95-D3(BJ)": 147.6, "PBE0-D3(BJ)": 144.4, "r²SCAN-D4": 146.7, "range": "5.0 kJ/mol, 3% of their mean size", "signs": "agree"}, "of_which_zero_point_kJ_mol": 0.4, "reaction_entropy_at_298_K_J_mol_K": 29.9, "ωB97M-V_reaction_free_energy_at_1_bar_kJ_mol": {"100 °C": 138.0, "200 °C": 134.7, "300 °C": 131.3, "400 °C": 128.0}, "paths": [{"whole_spin": "singlet", "tries": 72, "path": "The lowest found. A lower one may exist.", "stages": [{"no_barrier": "On the potential the free products can fall together into the reactants' complex with no barrier. ωB97X-D3(BJ) single points at 26 places on that approach, from +7 to -181 kJ/mol over those molecules in their lowest spins, show none over 4 kJ/mol, though one between two of them wouldn't show, and that functional and basis tend to bind more than ωB97M-V does."}], "lowest_complexes_found": [{"what": "the reactants' complex", "enthalpy_over_the_free_reactants_at_298_K_kJ_mol": {"ωB97M-V": -32.6, "PW6B95-D3(BJ)": -30.0, "PBE0-D3(BJ)": -30.7, "r²SCAN-D4": -30.5, "range": "2.6 kJ/mol, 8% of their mean size", "signs": "agree"}, "entropy_at_298_K_J_mol_K": -146.4, "parting": ["Cu–O 2.01 Å, order 0.40; summed over that group's 2 donor atoms, 0.73", "H–O 0.97 Å, order 0.95"], "forming": ["Cu–O 3.66 Å, order 0.02", "H–O 1.90 Å, order 0.03"], "charge_on_the_first_reactants_atoms_e": 0.05}]}], "rates": {"no_saddle": "The methods enter only by the reaction's free energy, so their agreement says nothing of the rate's error.", "°C": [100, 200, 300, 400], "log10_rate_constant_cm3_per_molecule_and_s": {"ωB97M-V": [-29.0, -24.5, -21.5, -19.5], "PW6B95-D3(BJ)": [-28.7, -24.3, -21.4, -19.3], "PBE0-D3(BJ)": [-28.3, -23.9, -21.1, -19.1], "r²SCAN-D4": [-28.6, -24.2, -21.3, -19.3], "range": [0.7, 0.6, 0.4, 0.4]}, "ωB97M-V_log10_chance_per_collision": [-19.6, -15.1, -12.2, -10.2], "ωB97M-V_limited_at_300_°C_by": "the products' parting, so this is only a ceiling, and the need to line up can make the real rate far lower"}, "run_times": ["search over shapes, conformers and spins, with the learned potential OrbMol-v2, 2 runs (26 to 35 atoms): 117 to 229 s each on 16 vCPUs (AMD EPYC).", "ωB97X-D3(BJ) relaxations and vibrations, and single points in four functionals, in PySCF (35 atoms): 11,133 s on 32 vCPUs (Intel Xeon).", "search over shapes, conformers and spins, with the learned potential OrbMol-v2, 2 runs (6 to 15 atoms): 12 to 52 s each on 4 vCPUs (AMD EPYC).", "ωB97X-D3(BJ) relaxations and vibrations, and single points in four functionals, in PySCF (6 atoms): 31 s on 4 vCPUs (AMD EPYC).", "ωB97X-D3(BJ) relaxations and vibrations, and single points in four functionals, in PySCF (26 atoms): 2,554 s on 8 vCPUs (AMD EPYC).", "ωB97X-D3(BJ) relaxations and vibrations, and single points in four functionals, in PySCF (15 atoms): 933 s on 16 vCPUs (Intel Xeon).", "search for a reaction's path, with the learned potential OrbMol-v2 (41 atoms): 2,943 s on 16 vCPUs (AMD EPYC).", "ωB97X-D3(BJ) single points along a path, in PySCF (41 atoms): 3,889 s on 32 vCPUs (AMD EPYC).", "ωB97X-D3(BJ) relaxation of a complex, its vibrations, and single points in four functionals, in PySCF (41 atoms): 17,041 s on 32 vCPUs (AMD EPYC)."]}